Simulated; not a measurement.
{"material": "amorphous Si₁₉As₇Se₄₈.₁Te₂₅.₉", "family": "chalcogenide glasses", "design": {"Ge": 0, "As": 7, "Sb": 0, "Si": 19, "Ga": 0, "chalcogens": {"Se": 65, "Te": 35}}, "nominal_atomic_percent": {"Si": 19, "As": 7, "Se": 48.1, "Te": 25.9}, "method": "One small cell of this glass, which a learned potential quenched from the melt. r²SCAN-D3 in the DFT code relaxed the atoms without spin, in a cell whose volume the potential had set, and HSE06 was run on the result. A gap lies between a cell's highest filled and lowest empty levels at Γ. The gap without tail states leaves about four orbitals per hundred atoms out of each band. The formation energy is from the elements' crystals, with no correction. The quench is many orders of magnitude faster than any real melt's, and the glass has no hydrogen or pores, so a deposited film may be denser or lighter. This composition may crystallise or unmix when it is really melted. In tests r²SCAN-D3 lowered the potential's resting cells by 20 to 75 meV/atom, so the potential's structures are approximate.", "check_against_measurements": "None of these values has been checked against measurements.", "atoms_in_the_cell": {"As": 6, "Se": 39, "Si": 15, "Te": 21}, "shows_crystalline_order": false, "formation_energy_ev_per_atom": -0.139, "r2scan_gap_ev": 0.396, "r2scan_gap_without_tail_states_ev": 1.438, "hse06_gap_ev": 0.747, "hse06_gap_without_tail_states_ev": 1.908, "relaxation": {"converged": true, "steps": 30, "energy_change_ev": -2.366, "largest_force_left_ev_per_angstrom": 0.042}, "structure_from_the_learned_potential": {"cubic_cell_side_angstrom": 13.989, "positions_angstrom": {"As": [[7.035, 0.267, 1.194], [4.323, 1.265, 8.467], [3.714, 4.242, 10.847], [13.791, 3.123, 3.721], [5.188, 8.849, 10.833], [9.463, 11.661, 0.731]], "Se": [[12.605, 12.21, 10.159], [5.486, 0.89, 10.561], [1.495, 3.355, 5.496], [1.005, 1.309, 2.642], [11.919, 1.715, 8.738], [2.76, 13.748, 5.656], [0.542, 9.174, 5.906], [6.964, 4.051, 8.704], [5.737, 4.976, 11.973], [3.998, 1.972, 13.927], [8.413, 13.395, 13.412], [1.031, 7.389, 9.117], [12.623, 5.97, 6.709], [11.56, 11.821, 13.515], [7.649, 5.93, 5.289], [9.57, 2.952, 0.494], [8.365, 7.149, 10.124], [8.473, 9.694, 13.606], [6.36, 2.3, 0.095], [1.042, 3.841, 13.036], [3.811, 4.815, 7.028], [0.542, 4.867, 2.22], [10.964, 6.476, 1.646], [11.757, 5.471, 8.867], [3.838, 7.121, 1.301], [4.578, 2.06, 3.684], [10.85, 5.022, 3.567], [4.213, 10.79, 9.78], [1.016, 10.934, 7.495], [6.637, 8.87, 3.187], [8.196, 2.465, 4.113], [11.765, 9.122, 8.351], [3.043, 10.308, 3.03], [4.855, 7.181, 9.059], [11.735, 12.57, 6.758], [7.434, 5.418, 1.797], [1.866, 0.727, 11.238], [0.968, 3.708, 9.251], [6.182, 0.953, 6.952]], "Si": [[3.784, 1.956, 11.644], [0.548, 2.573, 11.207], [13.799, 5.611, 9.881], [4.696, 3.652, 8.669], [13.501, 7.914, 7.492], [8.583, 4.682, 3.625], [11.328, 13.516, 8.792], [8.873, 1.51, 2.142], [2.448, 1.628, 4.373], [12.554, 7.951, 2.384], [12.841, 11.132, 8.162], [6.459, 6.601, 3.486], [4.714, 9.128, 1.966], [6.481, 5.867, 9.994], [4.916, 0.342, 5.15]], "Te": [[13.532, 5.841, 12.385], [5.991, 12.322, 4.062], [11.961, 1.995, 0.695], [3.021, 8.393, 12.29], [3.155, 12.115, 1.218], [8.894, 13.638, 9.451], [13.168, 11.401, 1.496], [4.01, 6.11, 3.681], [8.485, 10.989, 9.99], [8.834, 10.178, 5.941], [11.005, 0.266, 2.695], [5.353, 10.784, 0.147], [12.082, 1.958, 11.331], [2.094, 10.742, 11.225], [6.852, 10.528, 7.833], [0.049, 8.886, 0.544], [10.602, 8.413, 12.953], [9.354, 6.062, 12.196], [8.623, 12.682, 4.792], [11.439, 9.974, 3.368], [0.228, 6.791, 3.905]]}}, "structure_relaxed_by_dft": {"cubic_cell_side_angstrom": 13.989, "positions_angstrom": {"As": [[6.888, 0.338, 1.08], [3.978, 1.272, 8.644], [3.353, 4.378, 10.711], [13.539, 3.13, 3.38], [5.788, 8.874, 10.636], [9.13, 11.538, 0.436]], "Se": [[13.117, 12.297, 10.134], [5.277, 0.973, 10.69], [0.924, 3.287, 5.405], [1.044, 1.496, 2.423], [11.748, 1.669, 8.799], [2.383, 13.811, 5.668], [1.187, 8.876, 6.248], [6.634, 3.945, 8.657], [5.521, 5.493, 11.755], [4.196, 2.499, 0.0], [8.115, 13.349, 13.22], [1.04, 7.2, 9.527], [12.696, 5.951, 6.815], [11.135, 11.702, 13.042], [7.638, 5.799, 5.434], [9.54, 2.963, 0.449], [8.526, 6.842, 9.7], [8.225, 9.598, 13.178], [6.543, 2.359, 13.798], [0.86, 3.852, 13.235], [3.333, 4.825, 7.026], [0.5, 5.129, 2.262], [10.665, 6.674, 1.527], [11.714, 5.539, 8.998], [3.615, 7.561, 2.001], [4.424, 2.124, 4.025], [10.667, 5.051, 3.316], [4.609, 10.939, 10.248], [1.578, 10.515, 7.943], [6.789, 8.859, 3.506], [8.097, 2.481, 4.015], [12.077, 9.216, 8.275], [3.568, 10.854, 3.912], [5.162, 7.555, 8.642], [12.595, 12.642, 6.715], [7.038, 5.487, 1.958], [1.834, 0.789, 11.726], [0.824, 3.502, 9.584], [5.81, 0.547, 7.245]], "Si": [[3.699, 2.202, 11.761], [0.273, 2.415, 11.558], [13.684, 5.464, 10.106], [4.337, 3.671, 8.584], [13.762, 7.777, 7.697], [8.419, 4.717, 3.583], [11.704, 13.437, 8.696], [8.784, 1.491, 2.046], [2.209, 1.722, 4.391], [12.285, 8.108, 2.327], [13.377, 11.096, 8.214], [6.278, 6.632, 3.809], [4.729, 9.425, 2.61], [6.421, 5.934, 9.652], [4.605, 0.237, 5.329]], "Te": [[13.008, 5.49, 12.565], [5.812, 12.236, 4.307], [11.94, 2.064, 0.576], [3.936, 7.79, 12.19], [3.274, 12.025, 13.915], [9.202, 13.156, 9.121], [13.091, 11.481, 0.699], [3.859, 6.32, 4.329], [8.611, 10.468, 9.361], [9.901, 10.684, 5.717], [10.795, 0.067, 2.611], [5.543, 10.694, 0.561], [11.854, 1.625, 11.557], [2.583, 10.441, 11.717], [7.609, 9.657, 6.892], [13.848, 8.848, 0.432], [10.503, 8.504, 12.609], [9.439, 6.062, 11.965], [9.002, 13.199, 4.928], [11.419, 10.395, 3.096], [13.879, 6.942, 3.931]]}}, "run_times": ["a learned potential's quench at 0.5 K/ps in LAMMPS, 4 melts to a run, 4 runs (399 to 401 atoms): 5,422 to 7,036 s each on 4 vCPUs (AMD EPYC).", "a learned potential's quench of 6 small cells in LAMMPS (81 atoms): 234 s on 4 vCPUs (AMD EPYC).", "r²SCAN-D3 relaxation, 6 runs (80 to 82 atoms): 230 to 801 s each on 16 vCPUs (AMD EPYC).", "r²SCAN-D3 single point, 6 runs (80 to 82 atoms): 12 to 19 s each on 16 vCPUs (AMD EPYC).", "HSE06 single point, 6 runs (80 to 82 atoms): 39 to 48 s each on 16 vCPUs (AMD EPYC)."]}